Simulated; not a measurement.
{"material": "Fd-3m LaRu₂(111) on P-4m2 HgCdTe₂(001) [zincblende (100)]", "family": "metals on semiconductors and insulators", "design": {"substrate": "HgCdTe2", "film": "LaRu2", "fit": 1}, "method": "One abrupt interface between two stoichiometric slabs in vacuum, at 0 K, with the film strained to the substrate. Indices are on the axes of each space group's standard setting. Each crystal was relaxed beforehand in r²SCAN+rVV10 in VASP. The learned potential PET-MAD ranked its faces and endings, and with D3 chose the arrangement, and but for magnetic metals and some other magnets set the film's thinning and inner displacements and each slab's far face, which DFT holds as they are. r²SCAN+rVV10 in our DFT code (PAW, 480 eV, dipole correction) relaxed up to 6 Å on each side of the interface, and the same atoms of each slab alone, for up to three pairs of endings. The values are those of the pair with the highest work of separation less the cost of its two cuts, which is the potential's less what the bare slabs gain in DFT. Band edges are those of the unstrained bulk crystals in HSE06, plus any spin–orbit shift from r²SCAN in VASP, lined up by the atoms' potentials in each slab's middle, and followed to the interface along any field there.", "check_against_measurements": {"summary": "The barriers were compared with published measurements on 249 pairs, whatever face was measured and with a pair's two barriers related by its measured gap, and were 0.45 eV off for electrons and 0.53 for holes (root mean square), with the largest misses on wide gaps. Their differences between two substrates under one metal beat predicting none, though for electrons only narrowly without the gaps of over 5 eV, but those between two metals on one substrate didn't: they were 0.44 eV off against 0.38, though 70% of those measured at 0.2 eV or more had the right sign. The works were compared with those of 62 pairs, mostly from liquid drops on ceramics or glass and then raised by 28% (the median by which the solid metals' calculated surface energies exceed their liquids' measured surface tensions), and were 0.76 J/m² too high on average, most of all on nitrides, SiC and diamond, and their differences were worse than predicting none (1.04 against 0.54 J/m²). The dipole is unchecked. Where two metals' barriers were calculated to differ by 0.65 eV or more, the measured difference was typically a third of that, so a ranking of metals is the calculation's, and may not hold in real contacts. The 25 electron barriers that were calculated at 0.6 eV or less, with 1.5 eV or more for holes, were 0.5 eV too low on average. About a fifth of the library was added after this comparison: most of its magnets, ordered alloys and semimetals, every crystal of over 24 atoms, and those with Pr, Nd or a noble gas. Eleven electron barriers with those metals, seven of them Cr's, were then 0.77 eV off, or 0.43 without Cr on BN, which was 2.2 eV too low. Three more were stopped unfinished.", "properties": {"electron barrier": {"bar": "missed, with an error in a change of substrate of 0.63 eV, against a bar of 0.40 and 1.31 for predicting no change", "least_change_taken_as_resolved": "0.65 eV"}, "hole barrier": {"bar": "missed, with an error in a change of substrate of 0.80 eV, against a bar of 0.40 and 1.71 for predicting no change", "least_change_taken_as_resolved": "0.8 eV"}}, "failed": {"a barrier's change between two metals on one substrate": "an error of 0.44 eV, against a bar of 0.40 and 0.38 for predicting no change", "work of separation": "an error in a change of 1.04 J/m², against a bar of 0.45 and 0.54 for predicting no change"}}, "warnings": ["Spin–orbit coupling may close or invert HgCdTe₂'s gap, which these edges don't allow for, so they may be out by a few tenths of an eV.", "Under this face, HgCdTe₂'s ordered cell has planes with unlike shares of Hg and Cd, where a random alloy's are alike. So its bare levels and the values belong to this ordering and ending, and needn't be the alloy's.", "HgCdTe₂ is a small ordered cell, which stands for a crystal whose mixed atoms are usually disordered. Its gap and band edges may differ from a random one's by a few tenths of an eV.", "Nothing tests how far the two crystals would react in time, or whether this interface could be grown. Other faces, endings or oxygen contents can give very different values."], "caution": "Some of these results are doubtful; see the notes after them.", "substrate": {"formula": "HgCdTe2", "space_group": "P-4m2", "lattice_lengths_A": [4.609, 4.609, 6.555], "face": "(001)", "cells_in_the_ending": 2, "outer_planes_before_relaxing": "Hg, Te₂ at 1.6 Å", "on_the_relaxed_bare_face": "each element's outermost atom lies at a depth of 0.0 Å for Hg, 0.1 Å for Te and 1.8 Å for Cd", "hse06_gap_eV": 0.43, "r2scan_rvv10_gap_without_spin_orbit_coupling_eV": 0.29, "spin_orbit_coupling_included": true, "bare_ionisation_energy_eV": 5.08, "bare_electron_affinity_eV": 4.64}, "film": {"formula": "LaRu2", "space_group": "Fd-3m", "lattice_lengths_A": [7.657, 7.657, 7.657], "face": "(111)", "cells_in_the_ending": 1, "outer_planes_before_relaxing": "Ru, La at 0.6 Å, Ru₃ at 2.2 Å", "on_the_relaxed_bare_face": "each element's outermost atom lies at a depth of 0.0 Å for La and 0.0 Å for Ru", "note": "The lattice lengths are the unstrained crystal's, and the bare levels the strained film's.", "bare_work_function_eV": 2.83}, "fit": "5 cells of LaRu₂(111) on 6 of HgCdTe₂(001), with [1-21] along [010], in 127.5 Å² and 186 atoms; the film is strained by +2.1% and −1.7% in the plane and +0.2% along its normal", "values": {"electron_barrier_eV": -0.42, "hole_barrier_eV": 0.85, "work_of_separation_J_per_m2": 1.88, "shortest_distance_across_A": 2.63, "interface_dipole_eV": -1.4}, "standard_errors": {"electron_barrier_eV": 0.42, "hole_barrier_eV": 0.42, "interface_dipole_eV": 0.42}, "definitions": {"electron_barrier_eV": "The substrate's conduction edge less the Fermi level.", "hole_barrier_eV": "The Fermi level less the substrate's valence edge.", "work_of_separation_J_per_m2": "The energy to part the interface into two relaxed slabs, with the film still strained.", "shortest_distance_across_A": "The shortest distance between an atom of the substrate and one of the film.", "interface_dipole_eV": "How far joining raises the film's levels against the substrate's, from where a common vacuum level puts them.", "standard_errors": "Rough allowances for tied endings, a field in a slab, charge in r²SCAN's bands or a semimetal's gap on the k-mesh. They aren't statistical, and leave out the method's own error."}, "search": ["the learned potential PET-MAD, with D3's dispersion, relaxed 32 placings of 2 pairs of endings, and has a work of separation of 2.02 J/m² for this one", "HgCdTe₂(001) is made neutral by a partly filled outer plane, and ends, before relaxing and in 2 cells of its face, in Hg, Te₂ at 1.6 Å", "LaRu₂ ends, before relaxing and in one cell of its face, in Ru, La at 0.6 Å, Ru₃ at 2.2 Å", "HgCdTe₂'s indices are on its ordered cell's axes, and its (001) is the (100) face of its parent zincblende"], "other_endings": ["in the same DFT with LaRu₂ ending in La, Ru₃ at 1.7 Å, which ranks 0.31 J/m² behind: electron barrier −0.34 eV, hole barrier 0.77 eV, dipole −2.20 eV and work of separation 1.57 J/m², with a bare work function of 2.10 eV for LaRu₂ and Ru–Hg nearest across (its joined cell's furthest atom, of La, moved 1.52 Å; less sure, for charge in r²SCAN's own bands, a negative barrier, a rearranged joined cell, a rearranged bare slab and the start of a reaction or of mixing)"], "bonding": "shortest distance across 2.63 Å (Ru–Te, the film's atom first); contacts within 1.17 times their covalent radii and 0.7 Å of both atoms' shortest: Ru–Te 4.7 per nm² at 2.63–2.81 Å, Ru–Hg 11.0 per nm² at 2.68–3.23 Å, La–Te 2.4 per nm² at 3.13–3.43 Å, La–Hg 3.9 per nm² at 3.15–3.43 Å", "structure": {"cell_A": [[0.0, 9.218, 0.0], [-13.827, -4.609, 0.0], [0.0, 0.0, 51.2]], "symbols": "Hg Te Te Cd Cd Te Te Hg Hg Te Te Cd Cd Te Te Hg Hg Te Te Cd Cd Te Te Hg Hg Te Te Cd Cd Te Te Hg Hg Te Te Cd Cd Te Te Hg Hg Te Te Cd Cd Te Te Hg Hg Te Te Cd Cd Te Te Hg Hg Te Te Cd Cd Te Te Hg Hg Te Te Cd Cd Te Te Hg Hg Te Te Cd Cd Te Te Hg Hg Te Te Cd Cd Te Te Hg Hg Te Te Cd Cd Te Te Hg La Ru Ru Ru La Ru La Ru Ru Ru La Ru La Ru Ru Ru La Ru La Ru Ru Ru La Ru La Ru Ru Ru La Ru La Ru Ru Ru La Ru La Ru Ru Ru La Ru La Ru Ru Ru La Ru La Ru Ru Ru La Ru La Ru Ru Ru La Ru La Ru Ru Ru La Ru La Ru Ru Ru La Ru La Ru Ru Ru La Ru La Ru Ru Ru La Ru La Ru Ru Ru La Ru", "substrate_atoms": 96, "positions_from_the_learned_potential_A": [[-9.22, 0.0, 6.7], [-9.22, -2.63, 6.81], [-9.22, 2.63, 6.82], [-6.91, 2.3, 8.51], [-6.92, 6.9, 8.52], [-6.9, 4.6, 10.15], [-11.53, 4.6, 10.15], [-9.22, -0.0, 11.79], [-9.22, 4.61, 11.79], [-9.22, -2.3, 13.44], [-9.22, 2.3, 13.44], [-6.91, 2.3, 15.07], [-6.91, 6.91, 15.07], [-6.91, 4.61, 16.7], [-11.52, 4.61, 16.7], [-9.22, -0.0, 18.35], [-9.22, 4.61, 18.35], [-9.22, -2.3, 20.0], [-9.22, 2.3, 20.0], [-6.91, 2.3, 21.63], [-6.91, 6.91, 21.63], [-6.91, 4.61, 23.26], [-11.52, 4.61, 23.26], [-9.22, -0.0, 24.9], [-9.22, 4.61, 24.9], [-9.17, -2.29, 26.58], [-9.34, 2.31, 26.61], [-7.01, 2.58, 28.1], [-6.83, -2.01, 28.1], [-6.62, 4.88, 29.77], [-11.54, 4.57, 29.78], [-8.31, 3.41, 31.75], [-13.83, -4.61, 6.7], [-13.82, 1.98, 6.81], [-0.0, 2.63, 6.82], [-11.52, -2.31, 8.51], [-11.52, 2.3, 8.52], [-11.51, -0.01, 10.15], [-2.32, 4.6, 10.15], [0.0, 0.0, 11.79], [0.0, 4.61, 11.79], [-0.0, 6.91, 13.44], [0.0, 2.3, 13.44], [-11.52, -2.3, 15.07], [-11.52, 2.3, 15.07], [-11.52, -0.0, 16.7], [-2.3, 4.61, 16.7], [0.0, 0.0, 18.35], [0.0, 4.61, 18.35], [-0.0, 6.91, 20.0], [0.0, 2.3, 20.0], [-11.52, -2.3, 21.63], [-11.52, 2.3, 21.63], [-11.52, -0.0, 23.26], [-2.3, 4.61, 23.26], [0.0, 0.0, 24.9], [0.0, 4.61, 24.9], [-0.02, 6.88, 26.61], [-13.82, -2.32, 26.52], [-11.52, -2.36, 28.07], [-11.62, 2.01, 28.3], [-11.82, -0.31, 30.0], [-2.04, 4.25, 30.03], [-13.77, 3.0, 31.41], [-4.61, 4.61, 6.7], [-4.61, 1.98, 6.81], [-4.61, 7.24, 6.82], [-2.3, 6.91, 8.51], [-2.31, 2.3, 8.52], [-2.29, -0.01, 10.15], [-6.93, -0.01, 10.15], [-4.61, 4.61, 11.79], [-4.61, 0.0, 11.79], [-4.61, 2.3, 13.44], [-4.61, 6.91, 13.44], [-2.3, 6.91, 15.07], [-2.3, 2.3, 15.07], [-2.3, -0.0, 16.7], [-6.91, 0.0, 16.7], [-4.61, 4.61, 18.35], [-4.61, 0.0, 18.35], [-4.61, 2.3, 20.0], [-4.61, 6.91, 20.0], [-2.3, 6.91, 21.63], [-2.3, 2.3, 21.63], [-2.3, -0.0, 23.26], [-6.91, 0.0, 23.26], [-4.61, 4.61, 24.9], [-4.61, 0.0, 24.9], [-4.66, 2.31, 26.58], [-4.5, 6.92, 26.62], [-2.24, 6.58, 28.31], [-2.31, 2.21, 28.06], [-2.17, -0.07, 29.78], [-7.18, 0.28, 29.8], [-5.43, -1.13, 31.75], [-11.06, -1.71, 44.5], [-12.35, 1.04, 43.0], [-9.74, 1.03, 43.01], [-13.82, -1.12, 42.93], [-11.06, -1.1, 41.26], [-11.06, 2.03, 40.78], [-13.82, 0.45, 40.18], [-9.6, 2.78, 38.52], [-12.5, 2.76, 38.52], [-11.05, 0.54, 38.57], [-13.82, 0.42, 36.78], [-11.06, -1.04, 36.36], [-11.07, 1.95, 35.72], [-1.43, 4.18, 33.91], [-12.37, -0.45, 33.92], [-13.79, 1.94, 34.04], [-10.9, 1.67, 32.25], [-0.0, 4.84, 31.98], [-2.77, 2.9, 44.5], [-4.05, 5.65, 43.0], [-1.44, 5.64, 43.01], [-5.52, 3.49, 42.93], [-2.76, 3.51, 41.26], [-2.76, 6.64, 40.78], [-5.53, 5.05, 40.18], [-1.3, 7.39, 38.52], [-4.2, 7.37, 38.52], [-2.76, 5.15, 38.57], [-5.53, 5.11, 36.88], [-2.75, 3.56, 36.36], [-2.7, 6.57, 35.71], [-7.03, 4.44, 34.12], [-4.09, 4.34, 34.08], [-5.52, 6.73, 34.28], [-2.85, 6.34, 32.24], [-5.8, 5.24, 32.26], [-0.0, 7.51, 44.5], [-1.29, 1.04, 43.0], [-12.5, -3.58, 43.01], [-2.76, 8.1, 42.93], [-13.82, 3.51, 41.26], [-13.82, -2.58, 40.78], [-2.76, 0.45, 40.18], [-12.36, -1.83, 38.52], [-1.43, 2.76, 38.52], [-13.82, -4.07, 38.57], [-2.7, 0.47, 36.8], [-13.81, 3.57, 36.35], [-13.8, -2.6, 35.59], [-4.24, -0.27, 34.2], [-1.23, -0.4, 33.95], [-2.66, 2.14, 34.01], [-13.81, -2.75, 31.78], [-2.84, 0.33, 32.28], [-8.3, 2.9, 44.5], [-9.58, 5.65, 43.0], [-6.97, 5.64, 43.01], [-11.05, 3.49, 42.93], [-8.29, 3.51, 41.26], [-8.29, -2.58, 40.78], [-11.06, 5.05, 40.18], [-6.83, -1.83, 38.52], [-9.73, -1.85, 38.52], [-8.29, 5.15, 38.57], [-11.08, 5.09, 36.79], [-8.31, 3.63, 36.48], [-8.3, -2.46, 35.67], [-12.58, 4.16, 33.96], [-9.51, 4.35, 34.19], [-11.08, -2.46, 33.97], [-8.66, -2.32, 31.93], [-10.98, 4.89, 32.31], [-5.53, -1.71, 44.5], [-6.82, 1.04, 43.0], [-4.21, 1.03, 43.01], [-8.29, -1.12, 42.93], [-5.53, -1.1, 41.26], [-5.53, 2.03, 40.78], [-8.29, 0.45, 40.18], [-4.07, 2.78, 38.52], [-6.97, 2.76, 38.52], [-5.52, 0.54, 38.57], [-8.27, 0.49, 36.89], [-5.48, -0.96, 36.49], [-5.47, 2.15, 35.64], [-9.67, -0.3, 34.06], [-6.74, -0.19, 34.15], [-8.24, 2.12, 34.31], [-4.96, 2.39, 31.85], [-7.96, 0.61, 32.3]], "relaxed_positions_A": [[-9.22, 0.0, 6.7], [-9.22, -2.63, 6.81], [-9.22, 2.63, 6.82], [-6.91, 2.3, 8.51], [-6.92, 6.9, 8.52], [-6.9, 4.6, 10.15], [-11.53, 4.6, 10.15], [-9.22, 0.0, 11.79], [-9.22, 4.61, 11.79], [-9.22, -2.3, 13.44], [-9.22, 2.3, 13.44], [-6.91, 2.3, 15.07], [-6.91, 6.91, 15.07], [-6.91, 4.61, 16.7], [-11.52, 4.61, 16.7], [-9.22, 0.0, 18.35], [-9.22, 4.61, 18.35], [-9.22, -2.3, 20.0], [-9.22, 2.3, 20.0], [-6.91, 2.3, 21.63], [-6.91, 6.91, 21.63], [-6.91, 4.61, 23.26], [-11.52, 4.61, 23.26], [-9.22, 0.0, 24.9], [-9.22, 4.61, 24.9], [-9.26, -2.29, 26.53], [-9.29, 2.31, 26.56], [-7.03, 2.44, 28.24], [-6.93, -2.13, 28.09], [-6.43, 4.8, 29.67], [-10.83, 4.61, 29.86], [-7.6, 2.93, 32.14], [-13.83, -4.61, 6.7], [-13.82, 1.98, 6.81], [-0.0, 2.63, 6.82], [-11.52, -2.31, 8.51], [-11.52, 2.3, 8.52], [-11.51, -0.01, 10.15], [-2.32, 4.6, 10.15], [0.0, 0.0, 11.79], [0.0, 4.61, 11.79], [0.0, 6.91, 13.44], [0.0, 2.3, 13.44], [-11.52, -2.3, 15.07], [-11.52, 2.3, 15.07], [-11.52, 0.0, 16.7], [-2.3, 4.61, 16.7], [0.0, 0.0, 18.35], [0.0, 4.61, 18.35], [0.0, 6.91, 20.0], [0.0, 2.3, 20.0], [-11.52, -2.3, 21.63], [-11.52, 2.3, 21.63], [-11.52, 0.0, 23.26], [-2.3, 4.61, 23.26], [0.0, 0.0, 24.9], [0.0, 4.61, 24.9], [0.01, 6.91, 26.56], [-13.79, -2.33, 26.5], [-11.55, -2.41, 28.2], [-11.57, 2.19, 28.29], [-11.96, -0.16, 29.87], [-2.06, 4.36, 29.94], [-13.79, 3.18, 31.45], [-4.61, 4.61, 6.7], [-4.61, 1.98, 6.81], [-4.61, 7.24, 6.82], [-2.3, 6.91, 8.51], [-2.31, 2.3, 8.52], [-2.29, -0.01, 10.15], [-6.93, -0.01, 10.15], [-4.61, 4.61, 11.79], [-4.61, 0.0, 11.79], [-4.61, 2.3, 13.44], [-4.61, 6.91, 13.44], [-2.3, 6.91, 15.07], [-2.3, 2.3, 15.07], [-2.3, 0.0, 16.7], [-6.91, 0.0, 16.7], [-4.61, 4.61, 18.35], [-4.61, 0.0, 18.35], [-4.61, 2.3, 20.0], [-4.61, 6.91, 20.0], [-2.3, 6.91, 21.63], [-2.3, 2.3, 21.63], [-2.3, 0.0, 23.26], [-6.91, 0.0, 23.26], [-4.61, 4.61, 24.9], [-4.61, 0.0, 24.9], [-4.69, 2.3, 26.57], [-4.57, 6.93, 26.55], [-2.28, 6.64, 28.2], [-2.3, 2.23, 28.01], [-2.09, -0.1, 29.67], [-7.41, 0.08, 29.84], [-5.54, -1.2, 31.8], [-11.57, -1.66, 44.52], [-12.86, 1.09, 43.02], [-10.25, 1.08, 43.03], [-14.32, -1.06, 42.95], [-11.56, -1.04, 41.28], [-11.57, 2.08, 40.8], [-14.33, 0.5, 40.2], [-10.1, 2.84, 38.53], [-13.0, 2.82, 38.54], [-11.56, 0.59, 38.59], [-14.36, 0.48, 36.85], [-11.6, -1.11, 36.33], [-11.59, 1.87, 35.78], [-1.77, 4.18, 33.97], [-12.92, -0.38, 33.84], [-14.11, 1.91, 34.05], [-11.01, 1.8, 32.12], [-0.03, 4.93, 31.79], [-3.27, 2.95, 44.52], [-4.56, 5.7, 43.02], [-1.95, 5.69, 43.03], [-6.03, 3.55, 42.95], [-3.27, 3.57, 41.28], [-3.27, 6.69, 40.8], [-6.03, 5.11, 40.2], [-1.81, 7.45, 38.53], [-4.71, 7.43, 38.54], [-3.26, 5.2, 38.59], [-6.0, 5.21, 36.96], [-3.29, 3.82, 36.33], [-3.23, 6.85, 35.73], [-7.46, 4.72, 34.2], [-4.36, 4.5, 34.05], [-6.1, 6.72, 34.27], [-2.86, 6.43, 32.26], [-5.87, 5.1, 32.25], [-0.51, 7.56, 44.52], [-1.79, 1.09, 43.02], [-13.01, -3.53, 43.03], [-3.26, 8.16, 42.95], [-14.33, 3.57, 41.28], [-14.33, -2.53, 40.8], [-3.27, 0.5, 40.2], [-12.87, -1.77, 38.53], [-1.94, 2.82, 38.54], [-14.32, -4.02, 38.59], [-3.27, 0.63, 36.9], [-14.28, 3.62, 36.4], [-14.33, -2.59, 35.71], [-4.59, 0.11, 34.19], [-1.68, -0.22, 34.0], [-3.0, 2.09, 34.04], [-14.11, -2.65, 31.89], [-3.13, 0.31, 32.05], [-8.81, 2.95, 44.52], [-10.09, 5.7, 43.02], [-7.48, 5.69, 43.03], [-11.56, 3.55, 42.95], [-8.8, 3.57, 41.28], [-8.8, -2.53, 40.8], [-11.57, 5.11, 40.2], [-7.34, -1.77, 38.53], [-10.24, -1.79, 38.54], [-8.79, 5.2, 38.59], [-11.6, 5.07, 36.85], [-8.88, 3.77, 36.44], [-8.85, -2.39, 35.79], [-13.06, 4.09, 34.11], [-9.93, 4.24, 34.15], [-11.5, -2.36, 34.01], [-8.74, -2.74, 31.93], [-11.49, 4.93, 32.44], [-6.04, -1.66, 44.52], [-7.32, 1.09, 43.02], [-4.72, 1.08, 43.03], [-8.79, -1.06, 42.95], [-6.03, -1.04, 41.28], [-6.04, 2.08, 40.8], [-8.8, 0.5, 40.2], [-4.57, 2.84, 38.53], [-7.47, 2.82, 38.54], [-6.03, 0.59, 38.59], [-8.79, 0.58, 36.95], [-6.08, -0.79, 36.47], [-6.0, 2.33, 35.54], [-10.09, -0.36, 33.96], [-7.03, -0.26, 34.17], [-8.98, 1.95, 34.35], [-4.44, 2.46, 31.52], [-8.32, 0.35, 32.33]], "largest_force_eV_per_A": 0.074}, "notes_on_the_results": {"known_limit": "Against measurements of liquid metals on crystals with a gap, this method's works of separation did worse than predicting no change. They are those of ideal, clean faces, and can be many times the measured ones, above all on diamond, SiC and nitrides. ", "warnings": ["HgCdTe₂'s bare levels, and so the dipole, are those of its partly filled plane, and may be far from a real surface's. So may the line-up, where the crystals hardly bond.", "The Fermi level has reached r²SCAN's own conduction band, whose carriers hold it back, so the barriers are less sure. The edges are read just behind the relaxed atoms.", "A negative barrier's size isn't reliable, since the edges were corrected after the charge had settled, and the k-mesh misses the band's extremum. It means that there is little or no barrier, and that the other is about the gap.", "The joined cell has rearranged, moving an atom of Hg in HgCdTe₂ by 3.2 Å and an atom of La in LaRu₂ by 1.9 Å, and another search could end elsewhere.", "The crystals have begun to react or mix, and the values include that. These atoms have lost at least half of their shortest bonds to their own crystal, and are bonded to the other: 1 Hg of HgCdTe₂ (from Te to Ru).", "Alone, the slab of HgCdTe₂ has rearranged, moving an atom of Hg by 1.5 Å. Its bare levels are that slab's, and the work is measured against it."]}, "run_times": ["structure search with the learned potential PET-MAD and D3 (186 atoms): 556 s on 16 vCPUs (AMD EPYC).", "r²SCAN+rVV10 potentials and edges of a bulk crystal in our DFT code (4 atoms): 4 s on 16 vCPUs (AMD EPYC).", "HSE06 band edges of a bulk crystal in our DFT code (4 atoms): 8 s on 16 vCPUs (AMD EPYC).", "r²SCAN+rVV10 relaxation of a slab in our DFT code, 5 runs (96 to 186 atoms): 191 to 3,936 s each on 16 vCPUs (AMD EPYC, Intel Xeon).", "r²SCAN+rVV10 single point of a slab in our DFT code, 2 runs (186 atoms): 318 to 544 s each on 60 vCPUs (Intel Xeon).", "r²SCAN+rVV10 single point of a slab in our DFT code (96 atoms): 172 s on 16 vCPUs (AMD EPYC).", "r²SCAN+rVV10 relaxation of a slab in our DFT code, 2 runs (90 atoms): 842 to 2,134 s each on 16 vCPUs (AMD EPYC).", "r²SCAN+rVV10 single point of a slab in our DFT code, 2 runs (90 atoms): 513 to 563 s each on 16 vCPUs (AMD EPYC)."]}